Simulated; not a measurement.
{"series": "Mo clusters on graphene", "what_changes": "the number of atoms", "about": "These values are gathered from the members' own records, and the series may have further members that aren't given here. A pair of members is compared in the methods that have both. The methods disagree on it if two put it in opposite orders, each by more than any stated margin, and it's otherwise too close to tell if one is within that margin. Signs are counted likewise. A percentage is null where the mean size is within the margin. Agreement between methods doesn't show that they're right.", "quantities": [{"quantity": "heaped less flat, for the whole cluster (positive if flat is lower), in eV", "methods_and_checks": ["Slab DFT in our DFT code, on the lowest flat and heaped clusters that a search with learned potentials and DFT found. Each semilocal method relaxed those, and any hybrid's or VASP's values are single points. A positive binding is a gain. One that breaks or much stretches a bond of the slab counts as reacted, and is used only where no other was found, or where most clusters react. A cluster is heaped if an atom sits on top of others, or stands over 1.2 Å above one and clearly further from the slab, so an upright one counts. Any other is called flat, and can be tilted, puckered or even three-dimensional. Either may be a saddle. This method missed our own marks against measurements. In r²SCAN+rVV10, dimers' binding on metals had a median error of 47% (0.09 eV; always guessing the measured median gives 34%), too strong in 6 of 14, with the right sign in 10 of 11 changes over 0.1 eV. Lone atoms' binding, nearly all on metals, had a median error of 26% (0.53 eV; always guessing the measured median gives 15%), too strong in 21 of 26, with the right sign in 48 of 62 changes over 0.1 eV. Whether the flat cluster of six is the lower gave the observed wetting in 50 of 59 pairs, and wrongly said 'wets' in 9 and 'does not wet' in 0, while guessing that metals alone are wetted gets 50. No nitride, silica or passivated face was among these. The search can miss a form's lowest cluster, and the slab, its mesh or a sheet's cell can be too small. A search of twice the effort from another seed, on 25 random pairs whose surface mostly stays intact, ended over 0.1 eV lower for 8 of 129 structures and as much higher for 1 (by at most 1.2 eV, or 11% of that one's binding against free atoms). It found 6 forms that the first hadn't, and missed 3. With a denser mesh (and a metal one layer thicker) or a wider sheet, the binding per atom of 12 clusters of four against free atoms moved by at most 0.09 eV (2%). Heaped less flat moved by at most 0.11 eV (10% of its mean size), but for one case whose new search missed the lowest heap, by 2.0 eV."], "members": [{"member": "2 atoms", "note": "In PBEsol and rev-vdW-DF2 its lone adatom is another, from a wider search. Its own record lists doubts.", "r²SCAN+rVV10": -0.04, "PBEsol": 0.12, "rev-vdW-DF2": -0.06}, {"member": "3 atoms", "note": "In PBEsol and rev-vdW-DF2 its lone adatom is another, from a wider search. Its own record lists doubts.", "r²SCAN+rVV10": -0.09, "PBEsol": -0.37, "rev-vdW-DF2": -0.32}, {"member": "4 atoms", "note": "In PBEsol and rev-vdW-DF2 its lone adatom is another, from a wider search. Its own record lists doubts.", "r²SCAN+rVV10": -0.59, "PBEsol": -0.79, "rev-vdW-DF2": -0.68}, {"member": "5 atoms", "note": "In PBEsol and rev-vdW-DF2 its lone adatom is another, from a wider search. Its own record lists doubts.", "r²SCAN+rVV10": -1.88, "PBEsol": -1.8, "rev-vdW-DF2": -1.76}, {"member": "6 atoms", "note": "In PBEsol and rev-vdW-DF2 its lone adatom is another, from a wider search. Its own record lists doubts.", "r²SCAN+rVV10": -2.16, "PBEsol": -2.22, "rev-vdW-DF2": -2.11}], "agreement": {"margin": 0.05, "all methods": {"on_each_member's_sign": {"agree": 4, "disagree": 1}, "on_each_pair's_order": {"agree": 9, "disagree": 0, "too_close_to_tell": 1}}, "PBEsol against r²SCAN+rVV10": {"on_each_member's_sign": {"agree": 4, "disagree": 0, "too_close_to_tell": 1}, "on_each_pair's_order": {"agree": 9, "disagree": 0, "too_close_to_tell": 1}, "mean_difference": -0.06, "mean_absolute_difference_as_percent_of_the_mean_size": 16.4, "mean_absolute_difference_in_changes_between_members_as_percent_of_their_mean_size": 19.2}, "rev-vdW-DF2 against r²SCAN+rVV10": {"on_each_member's_sign": {"agree": 4, "disagree": 0, "too_close_to_tell": 1}, "on_each_pair's_order": {"agree": 9, "disagree": 0, "too_close_to_tell": 1}, "mean_difference": -0.034, "mean_absolute_difference_as_percent_of_the_mean_size": 10.7, "mean_absolute_difference_in_changes_between_members_as_percent_of_their_mean_size": 13.9}}}, {"quantity": "binding of the last atom, against a lone adatom, in eV", "methods_and_checks": ["Slab DFT in our DFT code, on the lowest flat and heaped clusters that a search with learned potentials and DFT found. Each semilocal method relaxed those, and any hybrid's or VASP's values are single points. A positive binding is a gain. One that breaks or much stretches a bond of the slab counts as reacted, and is used only where no other was found, or where most clusters react. A cluster is heaped if an atom sits on top of others, or stands over 1.2 Å above one and clearly further from the slab, so an upright one counts. Any other is called flat, and can be tilted, puckered or even three-dimensional. Either may be a saddle. This method missed our own marks against measurements. In r²SCAN+rVV10, dimers' binding on metals had a median error of 47% (0.09 eV; always guessing the measured median gives 34%), too strong in 6 of 14, with the right sign in 10 of 11 changes over 0.1 eV. Lone atoms' binding, nearly all on metals, had a median error of 26% (0.53 eV; always guessing the measured median gives 15%), too strong in 21 of 26, with the right sign in 48 of 62 changes over 0.1 eV. Whether the flat cluster of six is the lower gave the observed wetting in 50 of 59 pairs, and wrongly said 'wets' in 9 and 'does not wet' in 0, while guessing that metals alone are wetted gets 50. No nitride, silica or passivated face was among these. The search can miss a form's lowest cluster, and the slab, its mesh or a sheet's cell can be too small. A search of twice the effort from another seed, on 25 random pairs whose surface mostly stays intact, ended over 0.1 eV lower for 8 of 129 structures and as much higher for 1 (by at most 1.2 eV, or 11% of that one's binding against free atoms). It found 6 forms that the first hadn't, and missed 3. With a denser mesh (and a metal one layer thicker) or a wider sheet, the binding per atom of 12 clusters of four against free atoms moved by at most 0.09 eV (2%). Heaped less flat moved by at most 0.11 eV (10% of its mean size), but for one case whose new search missed the lowest heap, by 2.0 eV."], "members": [{"member": "2 atoms", "note": "In PBEsol and rev-vdW-DF2 its lone adatom is another, from a wider search. Its own record lists doubts.", "r²SCAN+rVV10": 2.56, "PBEsol": 3.63, "rev-vdW-DF2": 3.98}, {"member": "3 atoms", "note": "In PBEsol and rev-vdW-DF2 its lone adatom is another, from a wider search. Its own record lists doubts.", "r²SCAN+rVV10": 2.65, "PBEsol": 3.8, "rev-vdW-DF2": 3.75}, {"member": "4 atoms", "note": "In PBEsol and rev-vdW-DF2 its lone adatom is another, from a wider search. Its own record lists doubts.", "r²SCAN+rVV10": 3.59, "PBEsol": 4.32, "rev-vdW-DF2": 4.28}, {"member": "5 atoms", "note": "In PBEsol and rev-vdW-DF2 its lone adatom is another, from a wider search. Its own record lists doubts.", "r²SCAN+rVV10": 3.54, "PBEsol": 4.11, "rev-vdW-DF2": 4.17}, {"member": "6 atoms", "note": "In PBEsol and rev-vdW-DF2 its lone adatom is another, from a wider search. Its own record lists doubts.", "r²SCAN+rVV10": 3.74, "PBEsol": 4.66, "rev-vdW-DF2": 4.5}], "agreement": {"margin": 0.05, "all methods": {"on_each_member's_sign": {"agree": 5, "disagree": 0}, "on_each_pair's_order": {"agree": 8, "disagree": 1, "too_close_to_tell": 1}}, "PBEsol against r²SCAN+rVV10": {"on_each_member's_sign": {"agree": 5, "disagree": 0}, "on_each_pair's_order": {"agree": 9, "disagree": 0, "too_close_to_tell": 1}, "mean_difference": 0.888, "mean_absolute_difference_as_percent_of_the_mean_size": 27.6, "mean_absolute_difference_in_changes_between_members_as_percent_of_their_mean_size": 45.5}, "rev-vdW-DF2 against r²SCAN+rVV10": {"on_each_member's_sign": {"agree": 5, "disagree": 0}, "on_each_pair's_order": {"agree": 8, "disagree": 1, "too_close_to_tell": 1}, "mean_difference": 0.92, "mean_absolute_difference_as_percent_of_the_mean_size": 28.6, "mean_absolute_difference_in_changes_between_members_as_percent_of_their_mean_size": 60.3}}}, {"quantity": "energy per atom over the bulk metal, in eV", "methods_and_checks": ["Slab DFT in our DFT code, on the lowest flat and heaped clusters that a search with learned potentials and DFT found. Each semilocal method relaxed those, and any hybrid's or VASP's values are single points. A positive binding is a gain. One that breaks or much stretches a bond of the slab counts as reacted, and is used only where no other was found, or where most clusters react. A cluster is heaped if an atom sits on top of others, or stands over 1.2 Å above one and clearly further from the slab, so an upright one counts. Any other is called flat, and can be tilted, puckered or even three-dimensional. Either may be a saddle. This method missed our own marks against measurements. In r²SCAN+rVV10, dimers' binding on metals had a median error of 47% (0.09 eV; always guessing the measured median gives 34%), too strong in 6 of 14, with the right sign in 10 of 11 changes over 0.1 eV. Lone atoms' binding, nearly all on metals, had a median error of 26% (0.53 eV; always guessing the measured median gives 15%), too strong in 21 of 26, with the right sign in 48 of 62 changes over 0.1 eV. Whether the flat cluster of six is the lower gave the observed wetting in 50 of 59 pairs, and wrongly said 'wets' in 9 and 'does not wet' in 0, while guessing that metals alone are wetted gets 50. No nitride, silica or passivated face was among these. The search can miss a form's lowest cluster, and the slab, its mesh or a sheet's cell can be too small. A search of twice the effort from another seed, on 25 random pairs whose surface mostly stays intact, ended over 0.1 eV lower for 8 of 129 structures and as much higher for 1 (by at most 1.2 eV, or 11% of that one's binding against free atoms). It found 6 forms that the first hadn't, and missed 3. With a denser mesh (and a metal one layer thicker) or a wider sheet, the binding per atom of 12 clusters of four against free atoms moved by at most 0.09 eV (2%). Heaped less flat moved by at most 0.11 eV (10% of its mean size), but for one case whose new search missed the lowest heap, by 2.0 eV."], "members": [{"member": "2 atoms", "note": "In PBEsol and rev-vdW-DF2 its lone adatom is another, from a wider search. Its own record lists doubts.", "r²SCAN+rVV10": 4.42, "PBEsol": 4.5, "rev-vdW-DF2": 4.29}, {"member": "3 atoms", "note": "In PBEsol and rev-vdW-DF2 its lone adatom is another, from a wider search. Its own record lists doubts.", "r²SCAN+rVV10": 3.96, "PBEsol": 3.84, "rev-vdW-DF2": 3.7}, {"member": "4 atoms", "note": "In PBEsol and rev-vdW-DF2 its lone adatom is another, from a wider search. Its own record lists doubts.", "r²SCAN+rVV10": 3.5, "PBEsol": 3.38, "rev-vdW-DF2": 3.27}, {"member": "5 atoms", "note": "In PBEsol and rev-vdW-DF2 its lone adatom is another, from a wider search. Its own record lists doubts.", "r²SCAN+rVV10": 3.23, "PBEsol": 3.14, "rev-vdW-DF2": 3.04}, {"member": "6 atoms", "note": "In PBEsol and rev-vdW-DF2 its lone adatom is another, from a wider search. Its own record lists doubts.", "r²SCAN+rVV10": 3.02, "PBEsol": 2.9, "rev-vdW-DF2": 2.83}], "agreement": {"margin": 0.04, "all methods": {"on_each_member's_sign": {"agree": 5, "disagree": 0}, "on_each_pair's_order": {"agree": 10, "disagree": 0}}, "PBEsol against r²SCAN+rVV10": {"on_each_member's_sign": {"agree": 5, "disagree": 0}, "on_each_pair's_order": {"agree": 10, "disagree": 0}, "mean_difference": -0.074, "mean_absolute_difference_as_percent_of_the_mean_size": 2.9, "mean_absolute_difference_in_changes_between_members_as_percent_of_their_mean_size": 12.2}, "rev-vdW-DF2 against r²SCAN+rVV10": {"on_each_member's_sign": {"agree": 5, "disagree": 0}, "on_each_pair's_order": {"agree": 10, "disagree": 0}, "mean_difference": -0.2, "mean_absolute_difference_as_percent_of_the_mean_size": 5.5, "mean_absolute_difference_in_changes_between_members_as_percent_of_their_mean_size": 8.5}}}]}